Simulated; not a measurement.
{"series": "On amorphous Al₂O₃ with 7.2 F per nm², one Al atom takes one PMe₃ after another", "what_changes": "their number", "about": "These values are gathered from the members' own records, and the series may have further members that aren't given here. A pair of members is compared in the methods that have both. The methods disagree on it if two put it in opposite orders, each by more than any stated margin, and it's otherwise too close to tell if one is within that margin. Signs are counted likewise. A percentage is null where the mean size is within the margin. Agreement between methods doesn't show that they're right.", "quantities": [{"quantity": "the energy to take up the last ligand, in eV", "methods_and_checks": ["A model of a step in thermal atomic layer etching. Materials and reagents are varied systematically, so this pair needn't be a known or workable etch. Each value is the energy of its equation's right side less the left, so a large positive one is a very unfavourable step. What isn't in square brackets is a gas. Each gas is the one written molecule, though some would condense or form dimers, as those of Al and Ga do strongly. Plane-wave PAW DFT, with no zero-point terms. Learned potentials proposed the structures, r²SCAN+rVV10 converged them, and any other method is a single point on those. RPBE has no dispersion term, so can put a state that dispersion binds, as it does a large adsorbed molecule, far too high. This sort of step hasn't been checked against measurements on surfaces. With two or more ligands on the atom, one search alone can miss a far lower form. "], "members": [{"member": "1", "note": "[surface] + PMe₃ → [Al with 1 PMe₃]. With 1 PMe₃, 1 of the surface's own F has gone to a new site, and that state's energy includes this, on which the methods can differ much. PMe₃ is trimethylphosphine. The whole face can rebuild to a lower form. Its own record lists a doubt.", "r²SCAN+rVV10": -1.67, "HSE06-D3(BJ)": -1.79, "rev-vdW-DF2": -1.51, "RPBE": -0.76, "ωB97M-V": -1.59}, {"member": "2", "note": "[Al with 1 PMe₃] + PMe₃ → [Al with 2 PMe₃]. With 1 PMe₃, 1 of the surface's own F has gone to a new site, and that state's energy includes this, on which the methods can differ much. With 2 PMe₃, 1 of the surface's own F has gone to a new site, and that state's energy includes this, on which the methods can differ much. PMe₃ is trimethylphosphine. By a learned potential, the surface with 2 PMe₃ on its Al atom is metastable by about 0.6 eV. The whole face can rebuild to a lower form. Its own record lists a doubt.", "r²SCAN+rVV10": -0.23, "HSE06-D3(BJ)": -0.24, "rev-vdW-DF2": -0.19, "RPBE": 0.74, "ωB97M-V": -0.26}], "agreement": {"margin": 0.03, "all methods but RPBE": {"on_each_member's_sign": {"agree": 2, "disagree": 0}, "on_each_pair's_order": {"agree": 1, "disagree": 0}}, "all methods": {"on_each_member's_sign": {"agree": 1, "disagree": 1}, "on_each_pair's_order": {"agree": 1, "disagree": 0}}, "HSE06-D3(BJ) against r²SCAN+rVV10": {"on_each_member's_sign": {"agree": 2, "disagree": 0}, "on_each_pair's_order": {"agree": 1, "disagree": 0}, "mean_difference": -0.065, "mean_absolute_difference_as_percent_of_the_mean_size": 6.8, "mean_absolute_difference_in_changes_between_members_as_percent_of_their_mean_size": 7.6}, "rev-vdW-DF2 against r²SCAN+rVV10": {"on_each_member's_sign": {"agree": 2, "disagree": 0}, "on_each_pair's_order": {"agree": 1, "disagree": 0}, "mean_difference": 0.1, "mean_absolute_difference_as_percent_of_the_mean_size": 10.5, "mean_absolute_difference_in_changes_between_members_as_percent_of_their_mean_size": 8.3}, "ωB97M-V against r²SCAN+rVV10": {"on_each_member's_sign": {"agree": 2, "disagree": 0}, "on_each_pair's_order": {"agree": 1, "disagree": 0}, "mean_difference": 0.025, "mean_absolute_difference_as_percent_of_the_mean_size": 5.8, "mean_absolute_difference_in_changes_between_members_as_percent_of_their_mean_size": 7.6}, "RPBE against r²SCAN+rVV10": {"on_each_member's_sign": {"agree": 1, "disagree": 1}, "on_each_pair's_order": {"agree": 1, "disagree": 0}, "mean_difference": 0.94, "mean_absolute_difference_as_percent_of_the_mean_size": 98.9, "mean_absolute_difference_in_changes_between_members_as_percent_of_their_mean_size": 4.2}}}, {"quantity": "the energy for the atom to leave with its ligands, in eV", "methods_and_checks": ["A model of a step in thermal atomic layer etching. Materials and reagents are varied systematically, so this pair needn't be a known or workable etch. Each value is the energy of its equation's right side less the left, so a large positive one is a very unfavourable step. What isn't in square brackets is a gas. Each gas is the one written molecule, though some would condense or form dimers, as those of Al and Ga do strongly. Plane-wave PAW DFT, with no zero-point terms. Learned potentials proposed the structures, r²SCAN+rVV10 converged them, and any other method is a single point on those. RPBE has no dispersion term, so can put a state that dispersion binds, as it does a large adsorbed molecule, far too high. This sort of step hasn't been checked against measurements on surfaces. With two or more ligands on the atom, one search alone can miss a far lower form. "], "members": [{"member": "1", "note": "[Al with 1 PMe₃] → [vacancy] + AlF₃(PMe₃). With 1 PMe₃, 1 of the surface's own F has gone to a new site, and that state's energy includes this, on which the methods can differ much. The whole face can rebuild to a lower form. Its own record lists a doubt.", "r²SCAN+rVV10": 3.31, "HSE06-D3(BJ)": 3.34, "rev-vdW-DF2": 2.76, "RPBE": 1.2, "ωB97M-V": 3.22}, {"member": "2", "note": "[Al with 2 PMe₃] → [vacancy] + AlF₃(PMe₃)₂. With 2 PMe₃, 1 of the surface's own F has gone to a new site, and that state's energy includes this, on which the methods can differ much. By a learned potential, the surface with 2 PMe₃ on its Al atom is metastable by about 0.6 eV. The whole face can rebuild to a lower form. Its own record lists a doubt.", "r²SCAN+rVV10": 2.89, "HSE06-D3(BJ)": 2.95, "rev-vdW-DF2": 2.4, "RPBE": 0.17, "ωB97M-V": 2.89}], "agreement": {"margin": 0.03, "all methods but RPBE": {"on_each_member's_sign": {"agree": 2, "disagree": 0}, "on_each_pair's_order": {"agree": 1, "disagree": 0}}, "all methods": {"on_each_member's_sign": {"agree": 2, "disagree": 0}, "on_each_pair's_order": {"agree": 1, "disagree": 0}}, "HSE06-D3(BJ) against r²SCAN+rVV10": {"on_each_member's_sign": {"agree": 2, "disagree": 0}, "on_each_pair's_order": {"agree": 1, "disagree": 0}, "mean_difference": 0.045, "mean_absolute_difference_as_percent_of_the_mean_size": 1.5, "mean_absolute_difference_in_changes_between_members_as_percent_of_their_mean_size": 7.1}, "rev-vdW-DF2 against r²SCAN+rVV10": {"on_each_member's_sign": {"agree": 2, "disagree": 0}, "on_each_pair's_order": {"agree": 1, "disagree": 0}, "mean_difference": -0.52, "mean_absolute_difference_as_percent_of_the_mean_size": 16.8, "mean_absolute_difference_in_changes_between_members_as_percent_of_their_mean_size": 14.3}, "ωB97M-V against r²SCAN+rVV10": {"on_each_member's_sign": {"agree": 2, "disagree": 0}, "on_each_pair's_order": {"agree": 1, "disagree": 0}, "mean_difference": -0.045, "mean_absolute_difference_as_percent_of_the_mean_size": 1.5, "mean_absolute_difference_in_changes_between_members_as_percent_of_their_mean_size": 21.4}, "RPBE against r²SCAN+rVV10": {"on_each_member's_sign": {"agree": 2, "disagree": 0}, "on_each_pair's_order": {"agree": 1, "disagree": 0}, "mean_difference": -2.42, "mean_absolute_difference_as_percent_of_the_mean_size": 77.9, "mean_absolute_difference_in_changes_between_members_as_percent_of_their_mean_size": 145.2}}}, {"quantity": "the energy of the whole removal from this site, in eV", "methods_and_checks": ["A model of a step in thermal atomic layer etching. Materials and reagents are varied systematically, so this pair needn't be a known or workable etch. Each value is the energy of its equation's right side less the left, so a large positive one is a very unfavourable step. What isn't in square brackets is a gas. Each gas is the one written molecule, though some would condense or form dimers, as those of Al and Ga do strongly. Plane-wave PAW DFT, with no zero-point terms. Learned potentials proposed the structures, r²SCAN+rVV10 converged them, and any other method is a single point on those. RPBE has no dispersion term, so can put a state that dispersion binds, as it does a large adsorbed molecule, far too high. This sort of step hasn't been checked against measurements on surfaces. With two or more ligands on the atom, one search alone can miss a far lower form. "], "members": [{"member": "1", "note": "[surface] + PMe₃ → [vacancy] + AlF₃(PMe₃). The whole face can rebuild to a lower form. Its own record lists a doubt.", "r²SCAN+rVV10": 1.64, "HSE06-D3(BJ)": 1.54, "rev-vdW-DF2": 1.26, "RPBE": 0.44, "ωB97M-V": 1.63}, {"member": "2", "note": "[surface] + 2 PMe₃ → [vacancy] + AlF₃(PMe₃)₂. The whole face can rebuild to a lower form. Its own record lists a doubt.", "r²SCAN+rVV10": 0.99, "HSE06-D3(BJ)": 0.91, "rev-vdW-DF2": 0.7, "RPBE": 0.15, "ωB97M-V": 1.04}], "agreement": {"margin": 0.03, "all methods but RPBE": {"on_each_member's_sign": {"agree": 2, "disagree": 0}, "on_each_pair's_order": {"agree": 1, "disagree": 0}}, "all methods": {"on_each_member's_sign": {"agree": 2, "disagree": 0}, "on_each_pair's_order": {"agree": 1, "disagree": 0}}, "HSE06-D3(BJ) against r²SCAN+rVV10": {"on_each_member's_sign": {"agree": 2, "disagree": 0}, "on_each_pair's_order": {"agree": 1, "disagree": 0}, "mean_difference": -0.09, "mean_absolute_difference_as_percent_of_the_mean_size": 6.8, "mean_absolute_difference_in_changes_between_members_as_percent_of_their_mean_size": 3.1}, "rev-vdW-DF2 against r²SCAN+rVV10": {"on_each_member's_sign": {"agree": 2, "disagree": 0}, "on_each_pair's_order": {"agree": 1, "disagree": 0}, "mean_difference": -0.335, "mean_absolute_difference_as_percent_of_the_mean_size": 25.5, "mean_absolute_difference_in_changes_between_members_as_percent_of_their_mean_size": 13.8}, "ωB97M-V against r²SCAN+rVV10": {"on_each_member's_sign": {"agree": 2, "disagree": 0}, "on_each_pair's_order": {"agree": 1, "disagree": 0}, "mean_difference": 0.02, "mean_absolute_difference_as_percent_of_the_mean_size": 2.3, "mean_absolute_difference_in_changes_between_members_as_percent_of_their_mean_size": 9.2}, "RPBE against r²SCAN+rVV10": {"on_each_member's_sign": {"agree": 2, "disagree": 0}, "on_each_pair's_order": {"agree": 1, "disagree": 0}, "mean_difference": -1.02, "mean_absolute_difference_as_percent_of_the_mean_size": 77.6, "mean_absolute_difference_in_changes_between_members_as_percent_of_their_mean_size": 55.4}}}]}